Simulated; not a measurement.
{"series": "Adsorption of compounds of C on θ-TaN(0001), with a full layer of NH in the places of the next N", "what_changes": "the ligands", "about": "These values are gathered from the members' own records, and the series may have further members that aren't given here. A pair of members is compared in the methods that have both. The methods disagree on it if two put it in opposite orders, each by more than any stated margin, and it's otherwise too close to tell if one is within that margin. Signs are counted likewise. A percentage is null where the mean size is within the margin. Agreement between methods doesn't show that they're right.", "quantities": [{"quantity": "adsorption energy, in eV", "methods_and_checks": ["Plane-wave PAW DFT, with one adsorbate in a periodic slab's cell. A learned potential proposed the poses, r²SCAN+rVV10 relaxed the best, and the other functionals took its lowest structure, which they relaxed again on metals and left as it was elsewhere, so another form may be lower in them. Each value is for the lowest structure found in which the adsorbate stays whole, counted from the clean slab and the free adsorbate, and is negative for binding. A member that reacted in every start, or in effect in its lowest structure, is missing. Reactions weren't searched for and no barrier was calculated, so a member with no remark on a lower product may be only metastable too. Members can also differ in their cell, as each one's coverage shows, and unlike surfaces in their slab's thickness and in how fully they're ended."], "members": [{"member": "CH4", "note": "1.1 per nm²; no bond to the surface; its class is unchecked against measurements", "r²SCAN+rVV10": -0.15, "rev-vdW-DF2": -0.13, "vdW-DF2": -0.15}, {"member": "CHF3", "note": "1.1 per nm²; no bond to the surface; its class is unchecked against measurements", "r²SCAN+rVV10": -0.3, "rev-vdW-DF2": -0.22, "vdW-DF2": -0.23}, {"member": "CF4", "note": "1.1 per nm²; no bond to the surface; its class is unchecked against measurements", "r²SCAN+rVV10": -0.21, "rev-vdW-DF2": -0.15, "vdW-DF2": -0.19}], "agreement": {"margin": 0.05, "all methods": {"on_each_member's_sign": {"agree": 3, "disagree": 0}, "on_each_pair's_order": {"agree": 1, "disagree": 0, "too_close_to_tell": 2}}, "rev-vdW-DF2 against r²SCAN+rVV10": {"on_each_member's_sign": {"agree": 3, "disagree": 0}, "on_each_pair's_order": {"agree": 2, "disagree": 0, "too_close_to_tell": 1}, "mean_difference": 0.0533, "mean_absolute_difference_as_percent_of_the_mean_size": 24.2, "mean_absolute_difference_in_changes_between_members_as_percent_of_their_mean_size": 40.0}, "vdW-DF2 against r²SCAN+rVV10": {"on_each_member's_sign": {"agree": 3, "disagree": 0}, "on_each_pair's_order": {"agree": 1, "disagree": 0, "too_close_to_tell": 2}, "mean_difference": 0.03, "mean_absolute_difference_as_percent_of_the_mean_size": 13.6, "mean_absolute_difference_in_changes_between_members_as_percent_of_their_mean_size": 46.7}}}]}